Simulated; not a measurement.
{"material": "Fd-3m Si(111) on Cm AlGa₃N₄(010) [wurtzite (11-20)]", "family": "junctions of semiconductors and insulators", "design": {"substrate": "AlGa3N4", "film": "Si", "fit": 1}, "method": "One abrupt interface between two stoichiometric slabs in vacuum, at 0 K, with the film strained to the substrate. Indices are on the axes of each space group's standard setting. Each crystal was relaxed beforehand in r²SCAN+rVV10 in VASP. The learned potential PET-MAD ranked its faces and endings, and with D3 chose the arrangement, and but for magnetic metals and some other magnets set the film's thinning and inner displacements and each slab's far face, which DFT holds as they are. r²SCAN+rVV10 in our DFT code (PAW, 480 eV, dipole correction) relaxed up to 6 Å on each side of the interface, and the same atoms of each slab alone, for up to three pairs of endings. The values are those of the pair with the highest work of separation less the cost of its two cuts, which is the potential's less what the bare slabs gain in DFT. Band edges are those of the unstrained bulk crystals in HSE06, plus any spin–orbit shift from r²SCAN in VASP, lined up by the atoms' potentials in each slab's middle, and followed to the interface along any field there.", "check_against_measurements": {"summary": "The valence offsets were compared with published measurements on 103 pairs, whatever face was measured, and the conduction offsets on 40, many of them derived from measured gaps. They were 0.91 and 0.93 eV off (root mean square). Half of the valence offsets were within 0.38 eV, but 19 missed by over 1 eV, and the worst by 3.9 eV. Sorted afterwards, those with a face that is said to be made neutral by a partly filled plane, or with a warning of a field, did no better than predicting no change, and those with a gap of over 6 eV were about 1.2 eV off. The work and the dipole are unchecked. About a fifth of the library was added after this comparison: most of its magnets, ordered alloys and semimetals, every crystal of over 24 atoms, and those with Pr, Nd or a noble gas.", "properties": {"valence offset": {"bar": "missed, with a mean error in a change of 0.92 eV, against a bar of 0.35 and 1.76 for predicting no change", "least_change_taken_as_resolved": "0.95 eV"}, "conduction offset": {"bar": "missed, with a mean error in a change of 0.70 eV, against a bar of 0.35 and 1.42 for predicting no change", "least_change_taken_as_resolved": "0.95 eV"}}}, "known_limit": "Our DFT code often warns that a k-mesh, which is shifted off Γ, lacks the crystal's symmetry. For 107 bulk crystals with that warning, the HSE06 gaps were within 0.1 eV of VASP's. Its effect on the slabs is untested.", "warnings": ["AlGa₃N₄ is a small ordered cell, which stands for a crystal whose mixed atoms are usually disordered. Its gap and band edges may differ from a random one's by a few tenths of an eV.", "Nothing tests how far the two crystals would react in time, or whether this interface could be grown. Other faces, endings or oxygen contents can give very different values."], "caution": "Some of these results are doubtful; see the notes after them.", "substrate": {"formula": "AlGa3N4", "space_group": "Cm", "lattice_lengths_A": [11.642, 3.161, 5.475], "face": "(010)", "cells_in_the_ending": 1, "outer_planes_before_relaxing": "AlGa₃N₄, AlGa₃N₄ at 1.6 Å", "on_the_relaxed_bare_face": "each element's outermost atom lies at a depth of 0.0 Å for N, 0.2 Å for Ga and 0.3 Å for Al", "hse06_gap_eV": 3.73, "r2scan_rvv10_gap_without_spin_orbit_coupling_eV": 2.87, "spin_orbit_coupling_included": true, "bare_ionisation_energy_eV": 6.68, "bare_electron_affinity_eV": 2.95}, "film": {"formula": "Si", "space_group": "Fd-3m", "lattice_lengths_A": [5.431, 5.431, 5.431], "face": "(111)", "cells_in_the_ending": 1, "outer_planes_before_relaxing": "Si, Si at 0.8 Å", "note": "The lattice lengths are the unstrained crystal's, and the bare levels the strained film's.", "hse06_gap_eV": 1.12, "r2scan_rvv10_gap_without_spin_orbit_coupling_eV": 0.72, "spin_orbit_coupling_included": false, "bare_ionisation_energy_eV": 5.31, "bare_electron_affinity_eV": 4.19}, "fit": "9 cells of Si(111) on 2 of AlGa₃N₄(010), with [1-10] along [001], in 112.5 Å² and 345 atoms; the film is strained by +3.0% and −5.0% in the plane and +0.6% along its normal", "values": {"valence_offset_eV": 2.19, "conduction_offset_eV": -0.42, "work_of_separation_J_per_m2": 1.97, "shortest_distance_across_A": 1.82, "interface_dipole_eV": 0.82, "alignment": "straddling (type I), with the lower conduction edge in Si and the higher valence edge in Si"}, "standard_errors": {}, "definitions": {"valence_offset_eV": "The film's valence edge less the substrate's.", "conduction_offset_eV": "The film's conduction edge less the substrate's.", "work_of_separation_J_per_m2": "The energy to part the interface into two relaxed slabs, with the film still strained.", "shortest_distance_across_A": "The shortest distance between an atom of the substrate and one of the film.", "interface_dipole_eV": "How far joining raises the film's levels against the substrate's, from where a common vacuum level puts them."}, "search": ["the learned potential PET-MAD, with D3's dispersion, relaxed 32 placings, and has a work of separation of 2.04 J/m² for this one", "AlGa₃N₄ ends, before relaxing and in one cell of its face, in AlGa₃N₄, AlGa₃N₄ at 1.6 Å", "Si ends, before relaxing and in one cell of its face, in Si, Si at 0.8 Å", "AlGa₃N₄'s indices are on its ordered cell's axes, and its (010) is the (11-20) face of its parent wurtzite", "the far face of Si, away from the interface, is capped with hydrogen, which the count of atoms includes"], "other_endings": [], "bonding": "shortest distance across 1.82 Å (Si–N, the film's atom first); contacts within 1.17 times their covalent radii and 0.7 Å of both atoms' shortest: Si–N 5.3 per nm² at 1.82–1.98 Å, Si–Ga 5.3 per nm² at 2.31–2.61 Å", "structure": {"cell_A": [[-10.951, 0.0, 0.0], [-5.476, -10.274, 0.0], [0.0, 0.0, 57.6]], "symbols": "Ga Ga Ga Al N N N N Ga Ga Ga Al N N N N Ga Ga Ga Al N N N N Ga Ga Ga Al N N N N Ga Ga Ga Al N N N N Ga Ga Ga Al N N N N Ga Ga Ga Al N N N N Ga Ga Ga Al N N N N Ga Ga Ga Al N N N N Ga Ga Ga Al N N N N Ga Ga Ga Al N N N N Ga Ga Ga Al N N N N Ga Ga Ga Al N N N N Ga Ga Ga Al N N N N Ga Ga Ga Al N N N N Ga Ga Ga Al N N N N Ga Ga Ga Al N N N N Ga Ga Ga Al N N N N Ga Ga Ga Al N N N N Ga Ga Ga Al N N N N Ga Ga Ga Al N N N N Ga Ga Ga Al N N N N Ga Ga Ga Al N N N N Ga Ga Ga Al N N N N Si Si Si Si Si Si Si Si Si Si Si Si Si Si Si Si H Si Si Si Si Si Si Si Si Si Si Si Si Si Si Si Si H Si Si Si Si Si Si Si Si Si Si Si Si Si Si Si Si H Si Si Si Si Si Si Si Si Si Si Si Si Si Si Si Si H Si Si Si Si Si Si Si Si Si Si Si Si Si Si Si Si H Si Si Si Si Si Si Si Si Si Si Si Si Si Si Si Si H Si Si Si Si Si Si Si Si Si Si Si Si Si Si Si Si H Si Si Si Si Si Si Si Si Si Si Si Si Si Si Si Si H Si Si Si Si Si Si Si Si Si Si Si Si Si Si Si Si H", "substrate_atoms": 192, "positions_from_the_learned_potential_A": [[-8.41, -5.25, 7.22], [-9.87, -7.83, 7.24], [-2.92, -0.1, 7.23], [-9.86, -2.66, 7.26], [-8.2, -7.06, 7.08], [-10.07, -9.63, 6.98], [-8.24, -1.91, 7.03], [-10.05, -4.42, 7.02], [-10.98, -10.27, 8.54], [-7.28, -2.55, 8.56], [-10.97, -5.12, 8.54], [-7.29, -7.69, 8.58], [-10.92, -1.95, 8.61], [-7.3, -4.49, 8.59], [-5.52, -7.07, 8.59], [-7.31, -9.58, 8.58], [-8.22, -5.14, 10.2], [-10.03, -7.69, 10.2], [-8.21, -10.26, 10.2], [-10.03, -2.56, 10.2], [-8.17, -7.1, 10.18], [-10.05, -9.64, 10.16], [-8.24, -1.94, 10.18], [-10.04, -4.46, 10.17], [-5.48, -0.0, 11.76], [-7.3, -2.56, 11.76], [-10.94, -5.12, 11.76], [-7.3, -7.69, 11.76], [-10.91, -1.96, 11.76], [-7.3, -4.5, 11.76], [-5.51, -7.07, 11.76], [-7.29, -9.58, 11.76], [-8.21, -5.14, 13.34], [-10.04, -7.69, 13.34], [-8.2, -10.25, 13.34], [-10.04, -2.55, 13.34], [-8.17, -7.1, 13.34], [-10.04, -9.64, 13.34], [-8.25, -1.93, 13.34], [-10.03, -4.45, 13.34], [-5.48, -0.0, 14.92], [-7.3, -2.56, 14.92], [-10.94, -5.12, 14.92], [-7.3, -7.69, 14.92], [-10.91, -1.96, 14.92], [-7.3, -4.5, 14.92], [-5.51, -7.07, 14.92], [-7.29, -9.58, 14.92], [-8.21, -5.14, 16.5], [-10.04, -7.69, 16.5], [-8.2, -10.25, 16.5], [-10.04, -2.55, 16.5], [-8.17, -7.1, 16.5], [-10.04, -9.64, 16.5], [-8.25, -1.93, 16.5], [-10.03, -4.45, 16.5], [-5.48, -0.0, 18.08], [-7.3, -2.56, 18.08], [-10.94, -5.12, 18.08], [-7.3, -7.69, 18.08], [-10.91, -1.96, 18.08], [-7.3, -4.5, 18.08], [-5.51, -7.07, 18.08], [-7.29, -9.58, 18.08], [-8.21, -5.13, 19.66], [-10.03, -7.69, 19.61], [-8.2, -10.25, 19.65], [-10.04, -2.55, 19.67], [-8.18, -7.09, 19.64], [-10.03, -9.64, 19.67], [-8.25, -1.93, 19.69], [-10.02, -4.44, 19.67], [-5.49, -0.02, 21.2], [-7.32, -2.55, 21.26], [-10.92, -5.11, 21.24], [-7.29, -7.68, 21.18], [-10.91, -1.97, 21.3], [-7.31, -4.49, 21.3], [-5.52, -7.07, 21.17], [-7.29, -9.59, 21.28], [-8.22, -5.11, 22.89], [-10.03, -7.7, 22.71], [-8.21, -10.27, 22.83], [-10.07, -2.51, 22.94], [-8.22, -7.05, 22.73], [-10.01, -9.66, 22.78], [-8.25, -1.95, 22.9], [-10.03, -4.39, 22.87], [-10.91, -10.27, 24.31], [-7.35, -2.59, 24.5], [-10.89, -5.24, 24.37], [-7.25, -7.66, 24.14], [-11.11, -1.84, 24.52], [-7.14, -4.58, 24.54], [-5.56, -7.1, 24.16], [-7.45, -9.47, 24.46], [-2.94, -5.25, 7.22], [-4.39, -7.83, 7.24], [-8.39, -0.1, 7.23], [-4.38, -2.66, 7.26], [-13.67, -7.06, 7.08], [-15.55, -9.63, 6.98], [-2.76, -1.91, 7.03], [-4.57, -4.42, 7.02], [-5.5, -10.27, 8.54], [-1.81, -2.55, 8.56], [-5.49, -5.12, 8.54], [-12.76, -7.69, 8.58], [-5.44, -1.95, 8.61], [-12.78, -4.49, 8.59], [-10.99, -7.07, 8.59], [-12.78, -9.58, 8.58], [-2.75, -5.14, 10.2], [-4.56, -7.69, 10.2], [-13.69, -10.26, 10.2], [-4.55, -2.56, 10.2], [-13.64, -7.1, 10.18], [-15.53, -9.64, 10.16], [-2.76, -1.94, 10.18], [-4.57, -4.46, 10.17], [-10.95, -0.0, 11.76], [-1.82, -2.56, 11.76], [-5.47, -5.12, 11.76], [-12.77, -7.69, 11.76], [-5.43, -1.96, 11.76], [-12.78, -4.5, 11.76], [-10.99, -7.07, 11.76], [-12.77, -9.58, 11.76], [-13.69, -5.14, 13.34], [-4.56, -7.69, 13.34], [-13.68, -10.25, 13.34], [-4.56, -2.55, 13.34], [-13.65, -7.1, 13.34], [-15.51, -9.64, 13.34], [-2.77, -1.93, 13.34], [-4.56, -4.45, 13.34], [-10.95, -0.0, 14.92], [-1.82, -2.56, 14.92], [-5.47, -5.12, 14.92], [-12.77, -7.69, 14.92], [-5.43, -1.96, 14.92], [-12.78, -4.5, 14.92], [-10.99, -7.07, 14.92], [-12.77, -9.58, 14.92], [-13.69, -5.14, 16.5], [-4.56, -7.69, 16.5], [-13.68, -10.25, 16.5], [-4.56, -2.55, 16.5], [-13.65, -7.1, 16.5], [-15.51, -9.64, 16.5], [-2.77, -1.93, 16.5], [-4.56, -4.45, 16.5], [-10.95, -0.0, 18.08], [-1.82, -2.56, 18.08], [-5.47, -5.12, 18.08], [-12.77, -7.69, 18.08], [-5.43, -1.96, 18.08], [-12.78, -4.5, 18.08], [-10.99, -7.07, 18.08], [-12.77, -9.58, 18.08], [-13.69, -5.14, 19.64], [-4.56, -7.7, 19.61], [-13.68, -10.26, 19.66], [-4.57, -2.55, 19.65], [-13.66, -7.1, 19.64], [-15.51, -9.65, 19.67], [-2.77, -1.93, 19.68], [-4.55, -4.44, 19.66], [-10.95, -0.03, 21.22], [-1.81, -2.56, 21.22], [-5.48, -5.13, 21.19], [-12.76, -7.71, 21.15], [-5.45, -1.97, 21.26], [-12.75, -4.49, 21.24], [-10.99, -7.06, 21.16], [-12.78, -9.61, 21.3], [-13.68, -5.18, 22.74], [-4.57, -7.76, 22.71], [-8.22, -0.0, 22.9], [-4.58, -2.56, 22.81], [-13.71, -7.12, 22.7], [-15.52, -9.69, 22.82], [-2.8, -1.94, 22.85], [-4.5, -4.43, 22.77], [-5.48, -10.08, 24.47], [-1.94, -2.7, 24.34], [-5.36, -5.27, 24.19], [-12.61, -7.7, 24.02], [-5.41, -1.96, 24.44], [-12.86, -4.65, 24.42], [-10.99, -7.1, 24.17], [-12.67, -9.47, 24.5], [-4.67, -4.62, 49.13], [-4.67, -6.84, 48.36], [-4.66, -6.84, 46.01], [-6.49, -5.65, 45.22], [-6.49, -5.63, 42.87], [-4.66, -4.44, 42.07], [-4.66, -4.49, 39.72], [-4.66, -6.73, 38.92], [-4.66, -6.77, 36.56], [-6.49, -5.58, 35.76], [-6.49, -5.63, 33.41], [-4.66, -4.44, 32.61], [-4.58, -4.41, 30.25], [-4.66, -6.57, 29.26], [-4.74, -6.46, 26.71], [-6.84, -5.18, 26.26], [-4.67, -4.63, 50.62], [-8.32, -4.62, 49.13], [-8.32, -6.84, 48.36], [-8.31, -6.84, 46.01], [-10.14, -5.65, 45.22], [-10.14, -5.63, 42.87], [-8.31, -4.44, 42.07], [-8.31, -4.49, 39.72], [-8.31, -6.73, 38.92], [-8.31, -6.77, 36.56], [-10.14, -5.58, 35.76], [-10.14, -5.63, 33.41], [-8.31, -4.44, 32.61], [-8.29, -4.5, 30.27], [-8.29, -6.73, 29.34], [-8.32, -6.86, 26.91], [-10.17, -5.52, 26.54], [-8.32, -4.63, 50.62], [-11.97, -4.62, 49.13], [-11.97, -6.84, 48.36], [-11.96, -6.84, 46.01], [-13.79, -5.65, 45.22], [-13.79, -5.63, 42.87], [-11.96, -4.44, 42.07], [-11.96, -4.49, 39.72], [-11.96, -6.73, 38.92], [-11.96, -6.77, 36.56], [-13.79, -5.58, 35.76], [-13.79, -5.63, 33.41], [-11.96, -4.44, 32.61], [-12.0, -4.44, 30.24], [-12.04, -6.68, 29.41], [-12.09, -6.74, 27.04], [-13.62, -5.24, 25.99], [-11.97, -4.63, 50.62], [-13.8, -8.04, 49.13], [-13.8, -10.27, 48.36], [-13.79, -10.27, 46.01], [-15.61, -9.07, 45.22], [-15.61, -9.05, 42.87], [-13.79, -7.87, 42.07], [-13.79, -7.91, 39.72], [-13.79, -10.15, 38.92], [-13.79, -10.2, 36.56], [-15.61, -9.01, 35.76], [-15.61, -9.05, 33.41], [-13.79, -7.87, 32.61], [-13.87, -7.79, 30.26], [-13.81, -10.05, 29.63], [-13.95, -10.13, 27.35], [-15.62, -8.86, 26.37], [-13.8, -8.05, 50.62], [-6.49, -8.04, 49.13], [-6.5, -10.27, 48.36], [-6.49, -10.27, 46.01], [-8.31, -9.07, 45.22], [-8.31, -9.05, 42.87], [-6.49, -7.87, 42.07], [-6.49, -7.91, 39.72], [-6.49, -10.15, 38.92], [-6.49, -10.2, 36.56], [-8.31, -9.01, 35.76], [-8.31, -9.05, 33.41], [-6.49, -7.87, 32.61], [-6.43, -7.79, 30.23], [-6.49, -10.07, 29.61], [-6.36, -10.12, 27.34], [-8.12, -9.24, 26.13], [-6.5, -8.05, 50.62], [-10.15, -8.04, 49.13], [-10.15, -10.27, 48.36], [-10.14, -10.27, 46.01], [-11.96, -9.07, 45.22], [-11.96, -9.05, 42.87], [-10.14, -7.87, 42.07], [-10.14, -7.91, 39.72], [-10.14, -10.15, 38.92], [-10.14, -10.2, 36.56], [-11.96, -9.01, 35.76], [-11.96, -9.05, 33.41], [-10.14, -7.87, 32.61], [-10.16, -7.84, 30.19], [-10.16, -10.06, 29.34], [-10.16, -10.12, 26.86], [-12.26, -9.08, 26.28], [-10.15, -8.05, 50.62], [-6.49, -1.19, 49.13], [-6.5, -3.42, 48.36], [-6.49, -3.42, 46.01], [-8.31, -2.22, 45.22], [-8.31, -2.2, 42.87], [-6.49, -1.02, 42.07], [-6.49, -1.06, 39.72], [-6.49, -3.3, 38.92], [-6.49, -3.35, 36.56], [-8.31, -2.16, 35.76], [-8.31, -2.2, 33.41], [-6.49, -1.02, 32.61], [-6.47, -0.97, 30.28], [-6.45, -3.23, 29.65], [-6.48, -3.17, 27.38], [-8.31, -2.04, 26.57], [-6.49, -1.2, 50.62], [-10.14, -1.19, 49.13], [-10.15, -3.42, 48.36], [-10.14, -3.42, 46.01], [-11.96, -2.22, 45.22], [-11.96, -2.2, 42.87], [-10.14, -1.02, 42.07], [-10.14, -1.06, 39.72], [-10.14, -3.3, 38.92], [-10.14, -3.35, 36.56], [-11.96, -2.16, 35.76], [-11.96, -2.2, 33.41], [-10.14, -1.02, 32.61], [-10.14, -1.01, 30.34], [-10.12, -3.24, 29.64], [-10.01, -3.37, 27.37], [-11.49, -1.98, 26.31], [-10.15, -1.2, 50.62], [-2.84, -1.19, 49.13], [-2.84, -3.42, 48.36], [-2.84, -3.42, 46.01], [-4.66, -2.22, 45.22], [-4.66, -2.2, 42.87], [-2.84, -1.02, 42.07], [-2.84, -1.06, 39.72], [-2.84, -3.3, 38.92], [-2.84, -3.35, 36.56], [-4.66, -2.16, 35.76], [-4.66, -2.2, 33.41], [-2.84, -1.02, 32.61], [-2.88, -0.98, 30.25], [-2.81, -3.16, 29.35], [-2.76, -3.08, 26.89], [-4.8, -2.11, 26.15], [-2.84, -1.2, 50.62]], "relaxed_positions_A": [[-8.41, -5.25, 7.22], [-9.87, -7.83, 7.24], [-2.92, -0.1, 7.23], [-9.86, -2.66, 7.26], [-8.2, -7.06, 7.08], [-10.07, -9.63, 6.98], [-8.24, -1.91, 7.03], [-10.05, -4.42, 7.02], [-10.98, -10.27, 8.54], [-7.28, -2.55, 8.56], [-10.97, -5.12, 8.54], [-7.29, -7.69, 8.58], [-10.92, -1.95, 8.61], [-7.3, -4.49, 8.59], [-5.52, -7.07, 8.59], [-7.31, -9.58, 8.58], [-8.22, -5.14, 10.2], [-10.03, -7.69, 10.2], [-8.21, -10.26, 10.2], [-10.03, -2.56, 10.2], [-8.17, -7.1, 10.18], [-10.05, -9.64, 10.16], [-8.24, -1.94, 10.18], [-10.04, -4.46, 10.17], [-5.48, -0.0, 11.76], [-7.3, -2.56, 11.76], [-10.94, -5.12, 11.76], [-7.3, -7.69, 11.76], [-10.91, -1.96, 11.76], [-7.3, -4.5, 11.76], [-5.51, -7.07, 11.76], [-7.29, -9.58, 11.76], [-8.21, -5.14, 13.34], [-10.04, -7.69, 13.34], [-8.2, -10.25, 13.34], [-10.04, -2.55, 13.34], [-8.17, -7.1, 13.34], [-10.04, -9.64, 13.34], [-8.25, -1.93, 13.34], [-10.03, -4.45, 13.34], [-5.48, -0.0, 14.92], [-7.3, -2.56, 14.92], [-10.94, -5.12, 14.92], [-7.3, -7.69, 14.92], [-10.91, -1.96, 14.92], [-7.3, -4.5, 14.92], [-5.51, -7.07, 14.92], [-7.29, -9.58, 14.92], [-8.21, -5.14, 16.5], [-10.04, -7.69, 16.5], [-8.2, -10.25, 16.5], [-10.04, -2.55, 16.5], [-8.17, -7.1, 16.5], [-10.04, -9.64, 16.5], [-8.25, -1.93, 16.5], [-10.03, -4.45, 16.5], [-5.48, -0.0, 18.08], [-7.3, -2.56, 18.08], [-10.94, -5.12, 18.08], [-7.3, -7.69, 18.08], [-10.91, -1.96, 18.08], [-7.3, -4.5, 18.08], [-5.51, -7.07, 18.08], [-7.29, -9.58, 18.08], [-8.21, -5.12, 19.68], [-10.03, -7.69, 19.63], [-8.2, -10.25, 19.67], [-10.03, -2.55, 19.69], [-8.18, -7.09, 19.64], [-10.04, -9.64, 19.66], [-8.24, -1.93, 19.68], [-10.02, -4.44, 19.66], [-5.5, -0.02, 21.22], [-7.32, -2.55, 21.28], [-10.89, -5.1, 21.26], [-7.3, -7.67, 21.19], [-10.9, -1.96, 21.31], [-7.3, -4.49, 21.29], [-5.52, -7.07, 21.16], [-7.29, -9.58, 21.28], [-8.15, -5.12, 22.94], [-10.05, -7.7, 22.73], [-8.23, -10.24, 22.85], [-10.05, -2.5, 22.97], [-8.23, -7.05, 22.73], [-10.04, -9.65, 22.77], [-8.23, -1.93, 22.91], [-9.97, -4.39, 22.87], [-10.9, -10.24, 24.36], [-7.34, -2.65, 24.52], [-10.9, -5.2, 24.37], [-7.25, -7.62, 24.17], [-11.12, -1.81, 24.54], [-7.03, -4.64, 24.57], [-5.56, -7.1, 24.17], [-7.5, -9.44, 24.49], [-2.94, -5.25, 7.22], [-4.39, -7.83, 7.24], [-8.39, -0.1, 7.23], [-4.38, -2.66, 7.26], [-13.67, -7.06, 7.08], [-15.55, -9.63, 6.98], [-2.76, -1.91, 7.03], [-4.57, -4.42, 7.02], [-5.5, -10.27, 8.54], [-1.81, -2.55, 8.56], [-5.49, -5.12, 8.54], [-12.76, -7.69, 8.58], [-5.44, -1.95, 8.61], [-12.78, -4.49, 8.59], [-10.99, -7.07, 8.59], [-12.78, -9.58, 8.58], [-2.75, -5.14, 10.2], [-4.56, -7.69, 10.2], [-13.69, -10.26, 10.2], [-4.55, -2.56, 10.2], [-13.64, -7.1, 10.18], [-15.53, -9.64, 10.16], [-2.76, -1.94, 10.18], [-4.57, -4.46, 10.17], [-10.95, -0.0, 11.76], [-1.82, -2.56, 11.76], [-5.47, -5.12, 11.76], [-12.77, -7.69, 11.76], [-5.43, -1.96, 11.76], [-12.78, -4.5, 11.76], [-10.99, -7.07, 11.76], [-12.77, -9.58, 11.76], [-13.69, -5.14, 13.34], [-4.56, -7.69, 13.34], [-13.68, -10.25, 13.34], [-4.56, -2.55, 13.34], [-13.65, -7.1, 13.34], [-15.51, -9.64, 13.34], [-2.77, -1.93, 13.34], [-4.56, -4.45, 13.34], [-10.95, -0.0, 14.92], [-1.82, -2.56, 14.92], [-5.47, -5.12, 14.92], [-12.77, -7.69, 14.92], [-5.43, -1.96, 14.92], [-12.78, -4.5, 14.92], [-10.99, -7.07, 14.92], [-12.77, -9.58, 14.92], [-13.69, -5.14, 16.5], [-4.56, -7.69, 16.5], [-13.68, -10.25, 16.5], [-4.56, -2.55, 16.5], [-13.65, -7.1, 16.5], [-15.51, -9.64, 16.5], [-2.77, -1.93, 16.5], [-4.56, -4.45, 16.5], [-10.95, -0.0, 18.08], [-1.82, -2.56, 18.08], [-5.47, -5.12, 18.08], [-12.77, -7.69, 18.08], [-5.43, -1.96, 18.08], [-12.78, -4.5, 18.08], [-10.99, -7.07, 18.08], [-12.77, -9.58, 18.08], [-13.68, -5.14, 19.65], [-4.56, -7.71, 19.63], [-13.68, -10.26, 19.68], [-4.57, -2.55, 19.67], [-13.66, -7.1, 19.63], [-15.52, -9.65, 19.67], [-2.77, -1.92, 19.67], [-4.55, -4.45, 19.64], [-10.95, -0.02, 21.25], [-1.81, -2.55, 21.23], [-5.47, -5.13, 21.21], [-12.76, -7.7, 21.19], [-5.46, -1.96, 21.25], [-12.72, -4.48, 21.19], [-10.99, -7.05, 21.15], [-12.79, -9.6, 21.31], [-13.66, -5.15, 22.71], [-4.58, -7.73, 22.73], [-8.21, 0.02, 22.96], [-4.59, -2.57, 22.82], [-13.71, -7.09, 22.69], [-15.53, -9.68, 22.84], [-2.82, -1.9, 22.82], [-4.5, -4.43, 22.71], [-5.49, -10.04, 24.52], [-1.9, -2.68, 24.27], [-5.09, -5.29, 24.34], [-12.71, -7.58, 24.17], [-5.43, -1.97, 24.45], [-12.79, -4.57, 24.33], [-11.03, -7.06, 24.13], [-12.7, -9.43, 24.52], [-4.82, -4.68, 49.17], [-4.82, -6.91, 48.4], [-4.81, -6.91, 46.06], [-6.64, -5.72, 45.26], [-6.64, -5.7, 42.92], [-4.82, -4.51, 42.11], [-4.82, -4.56, 39.76], [-4.82, -6.79, 38.96], [-4.82, -6.84, 36.61], [-6.64, -5.65, 35.81], [-6.64, -5.7, 33.46], [-4.82, -4.51, 32.65], [-4.74, -4.51, 30.3], [-4.88, -6.71, 29.42], [-4.82, -6.53, 27.04], [-6.85, -5.29, 26.3], [-4.82, -4.7, 50.67], [-8.47, -4.68, 49.17], [-8.47, -6.91, 48.4], [-8.46, -6.91, 46.06], [-10.29, -5.72, 45.26], [-10.29, -5.7, 42.92], [-8.47, -4.51, 42.11], [-8.47, -4.56, 39.76], [-8.47, -6.79, 38.96], [-8.47, -6.84, 36.61], [-10.29, -5.65, 35.81], [-10.29, -5.7, 33.46], [-8.47, -4.51, 32.65], [-8.43, -4.56, 30.3], [-8.46, -6.8, 29.38], [-8.42, -6.89, 26.95], [-10.32, -5.62, 26.57], [-8.47, -4.7, 50.67], [-12.12, -4.68, 49.17], [-12.12, -6.91, 48.4], [-12.12, -6.91, 46.06], [-13.94, -5.72, 45.26], [-13.94, -5.7, 42.92], [-12.12, -4.51, 42.11], [-12.12, -4.56, 39.76], [-12.12, -6.79, 38.96], [-12.12, -6.84, 36.61], [-13.94, -5.65, 35.81], [-13.94, -5.7, 33.46], [-12.12, -4.51, 32.65], [-12.16, -4.51, 30.25], [-12.24, -6.74, 29.36], [-12.33, -6.78, 26.94], [-13.93, -5.29, 25.78], [-12.12, -4.7, 50.67], [-13.95, -8.11, 49.17], [-13.95, -10.34, 48.4], [-13.94, -10.34, 46.06], [-15.77, -9.14, 45.26], [-15.77, -9.12, 42.92], [-13.94, -7.93, 42.11], [-13.94, -7.98, 39.76], [-13.94, -10.22, 38.96], [-13.94, -10.26, 36.61], [-15.77, -9.08, 35.81], [-15.77, -9.12, 33.46], [-13.94, -7.93, 32.65], [-14.01, -7.88, 30.31], [-13.94, -10.14, 29.65], [-14.05, -10.24, 27.37], [-15.71, -8.89, 26.47], [-13.95, -8.12, 50.67], [-6.65, -8.11, 49.17], [-6.65, -10.34, 48.4], [-6.64, -10.34, 46.06], [-8.47, -9.14, 45.26], [-8.47, -9.12, 42.92], [-6.64, -7.93, 42.11], [-6.64, -7.98, 39.76], [-6.64, -10.22, 38.96], [-6.64, -10.26, 36.61], [-8.47, -9.08, 35.81], [-8.47, -9.12, 33.46], [-6.64, -7.93, 32.65], [-6.66, -7.91, 30.31], [-6.65, -10.17, 29.65], [-6.47, -10.18, 27.37], [-8.21, -9.25, 26.15], [-6.65, -8.12, 50.67], [-10.3, -8.11, 49.17], [-10.3, -10.34, 48.4], [-10.29, -10.34, 46.06], [-12.12, -9.14, 45.26], [-12.12, -9.12, 42.92], [-10.29, -7.93, 42.11], [-10.29, -7.98, 39.76], [-10.29, -10.22, 38.96], [-10.29, -10.26, 36.61], [-12.12, -9.08, 35.81], [-12.12, -9.12, 33.46], [-10.29, -7.93, 32.65], [-10.36, -7.9, 30.21], [-10.3, -10.13, 29.39], [-10.27, -10.13, 26.89], [-12.36, -9.14, 26.31], [-10.3, -8.12, 50.67], [-6.65, -1.26, 49.17], [-6.65, -3.49, 48.4], [-6.64, -3.49, 46.06], [-8.46, -2.29, 45.26], [-8.47, -2.27, 42.92], [-6.64, -1.09, 42.11], [-6.64, -1.13, 39.76], [-6.64, -3.37, 38.96], [-6.64, -3.41, 36.61], [-8.47, -2.23, 35.81], [-8.47, -2.27, 33.46], [-6.64, -1.09, 32.65], [-6.6, -1.05, 30.32], [-6.58, -3.31, 29.68], [-6.54, -3.25, 27.4], [-8.4, -2.15, 26.58], [-6.65, -1.27, 50.67], [-10.3, -1.26, 49.17], [-10.3, -3.49, 48.4], [-10.29, -3.49, 46.06], [-12.12, -2.29, 45.26], [-12.12, -2.27, 42.92], [-10.29, -1.09, 42.11], [-10.29, -1.13, 39.76], [-10.29, -3.37, 38.96], [-10.29, -3.41, 36.61], [-12.12, -2.23, 35.81], [-12.12, -2.27, 33.46], [-10.29, -1.09, 32.65], [-10.29, -1.08, 30.37], [-10.27, -3.31, 29.67], [-10.14, -3.46, 27.39], [-11.59, -2.03, 26.33], [-10.3, -1.27, 50.67], [-3.0, -1.26, 49.17], [-3.0, -3.49, 48.4], [-2.99, -3.49, 46.06], [-4.81, -2.29, 45.26], [-4.82, -2.27, 42.92], [-2.99, -1.09, 42.11], [-2.99, -1.13, 39.76], [-2.99, -3.37, 38.96], [-2.99, -3.41, 36.61], [-4.82, -2.23, 35.81], [-4.82, -2.27, 33.46], [-2.99, -1.09, 32.65], [-3.04, -1.08, 30.28], [-2.97, -3.26, 29.34], [-2.85, -3.18, 26.86], [-4.85, -2.12, 26.18], [-3.0, -1.27, 50.67]], "largest_force_eV_per_A": 0.037}, "notes_on_the_results": {"warnings": ["Alone, the slab of Si has states deep in its gap, as a face that isn't fully reconstructed does. Its bare levels, the dipole and the work may therefore be far from a real surface's, and so may the line-up where the crystals hardly bond.", "The joined cell has next to no gap in r²SCAN, so the offsets depend on how the states there are filled."]}, "run_times": ["structure search with the learned potential PET-MAD and D3 (345 atoms): 1,301 s on 16 vCPUs (AMD EPYC).", "r²SCAN+rVV10 potentials and edges of a bulk crystal in our DFT code, 2 runs (2 to 8 atoms): 5 to 8 s each on 16 vCPUs (Intel Xeon).", "HSE06 band edges of a bulk crystal in our DFT code, 2 runs (2 to 8 atoms): 6 to 14 s each on 16 vCPUs (Intel Xeon).", "r²SCAN+rVV10 relaxation of a slab in our DFT code, 3 runs (153 to 345 atoms): 112 to 2,791 s each on 16 vCPUs (AMD EPYC, Intel Xeon).", "r²SCAN+rVV10 single point of a slab in our DFT code, 3 runs (153 to 345 atoms): 32 to 612 s each on 16 vCPUs (AMD EPYC, Intel Xeon)."]}